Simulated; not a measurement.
{"material": "Pca2₁ ZrO₂(210) on P6₃mc ZnO(11-20)", "family": "junctions of semiconductors and insulators", "design": {"substrate": "ZnO", "film": "ZrO2 Pca2_1", "fit": 1}, "method": "One abrupt interface between two stoichiometric slabs in vacuum, at 0 K, with the film strained to the substrate. Indices are on the axes of each space group's standard setting. Each crystal was relaxed beforehand in r²SCAN+rVV10 in VASP. The learned potential PET-MAD ranked its faces and endings, and with D3 chose the arrangement, and but for magnetic metals and some other magnets set the film's thinning and inner displacements and each slab's far face, which DFT holds as they are. r²SCAN+rVV10 in our DFT code (PAW, 480 eV, dipole correction) relaxed up to 6 Å on each side of the interface, and the same atoms of each slab alone, for up to three pairs of endings. The values are those of the pair with the highest work of separation less the cost of its two cuts, which is the potential's less what the bare slabs gain in DFT. Band edges are those of the unstrained bulk crystals in HSE06, plus any spin–orbit shift from r²SCAN in VASP, lined up by the atoms' potentials in each slab's middle, and followed to the interface along any field there.", "check_against_measurements": {"summary": "The valence offsets were compared with published measurements on 103 pairs, whatever face was measured, and the conduction offsets on 40, many of them derived from measured gaps. They were 0.91 and 0.93 eV off (root mean square). Half of the valence offsets were within 0.38 eV, but 19 missed by over 1 eV, and the worst by 3.9 eV. Sorted afterwards, those with a face that is said to be made neutral by a partly filled plane, or with a warning of a field, did no better than predicting no change, and those with a gap of over 6 eV were about 1.2 eV off. The work and the dipole are unchecked. About a fifth of the library was added after this comparison: most of its magnets, ordered alloys and semimetals, every crystal of over 24 atoms, and those with Pr, Nd or a noble gas.", "properties": {"valence offset": {"bar": "missed, with a mean error in a change of 0.92 eV, against a bar of 0.35 and 1.76 for predicting no change", "least_change_taken_as_resolved": "0.95 eV"}, "conduction offset": {"bar": "missed, with a mean error in a change of 0.70 eV, against a bar of 0.35 and 1.42 for predicting no change", "least_change_taken_as_resolved": "0.95 eV"}}}, "warnings": ["Nothing tests how far the two crystals would react in time, or whether this interface could be grown. Other faces, endings or oxygen contents can give very different values."], "substrate": {"formula": "ZnO", "space_group": "P6_3mc", "lattice_lengths_A": [3.232, 3.232, 5.202], "face": "(11-20)", "cells_in_the_ending": 1, "outer_planes_before_relaxing": "Zn₂O₂, Zn₂O₂ at 1.6 Å", "on_the_relaxed_bare_face": "each element's outermost atom lies at a depth of 0.0 Å for O and 0.2 Å for Zn", "hse06_gap_eV": 2.52, "r2scan_rvv10_gap_without_spin_orbit_coupling_eV": 1.19, "spin_orbit_coupling_included": true, "bare_ionisation_energy_eV": 7.15, "bare_electron_affinity_eV": 4.63}, "film": {"formula": "ZrO2", "space_group": "Pca2_1", "lattice_lengths_A": [5.272, 5.064, 5.085], "face": "(210)", "cells_in_the_ending": 1, "outer_planes_before_relaxing": "ZrO, ZrO at 0.3 Å, O₃ at 0.7 Å, O₂ at 1.1 Å", "on_the_relaxed_bare_face": "each element's outermost atom lies at a depth of 0.0 Å for O and 0.7 Å for Zr", "note": "The lattice lengths are the unstrained crystal's, and the bare levels the strained film's.", "hse06_gap_eV": 5.5, "r2scan_rvv10_gap_without_spin_orbit_coupling_eV": 4.39, "spin_orbit_coupling_included": true, "bare_ionisation_energy_eV": 7.63, "bare_electron_affinity_eV": 2.13}, "fit": "1 cell of ZrO₂(210) on 2 of ZnO(11-20), with [001] along [0001], in 58.2 Å² and 208 atoms; the film is strained by +2.3% and −1.9% in the plane and +0.3% along its normal", "values": {"valence_offset_eV": -0.18, "conduction_offset_eV": 2.8, "work_of_separation_J_per_m2": 1.51, "shortest_distance_across_A": 1.97, "interface_dipole_eV": 0.3, "alignment": "straddling (type I), with the lower conduction edge in ZnO and the higher valence edge in ZnO"}, "standard_errors": {}, "definitions": {"valence_offset_eV": "The film's valence edge less the substrate's.", "conduction_offset_eV": "The film's conduction edge less the substrate's.", "work_of_separation_J_per_m2": "The energy to part the interface into two relaxed slabs, with the film still strained.", "shortest_distance_across_A": "The shortest distance between an atom of the substrate and one of the film.", "interface_dipole_eV": "How far joining raises the film's levels against the substrate's, from where a common vacuum level puts them."}, "search": ["the learned potential PET-MAD, with D3's dispersion, relaxed 32 placings, and has a work of separation of 1.54 J/m² for this one", "ZnO ends, before relaxing and in one cell of its face, in Zn₂O₂, Zn₂O₂ at 1.6 Å", "ZrO₂ ends, before relaxing and in one cell of its face, in ZrO, ZrO at 0.3 Å, O₃ at 0.7 Å, O₂ at 1.1 Å"], "other_endings": [], "bonding": "shortest distance across 1.97 Å (O–Zn, the film's atom first); contacts within 1.17 times their covalent radii and 0.7 Å of both atoms' shortest: O–Zn 6.9 per nm² at 1.97–2.05 Å, Zr–O 6.9 per nm² at 2.21–2.57 Å", "structure": {"cell_A": [[5.202, 0.0, 0.0], [0.0, 11.196, 0.0], [0.0, 0.0, 53.76]], "symbols": "Zn Zn O O Zn Zn O O Zn Zn O O Zn Zn O O Zn Zn O O Zn Zn O O Zn Zn O O Zn Zn O O Zn Zn O O Zn Zn O O Zn Zn O O Zn Zn O O Zn Zn O O Zn Zn O O Zn Zn O O Zn Zn O O Zn Zn O O Zn Zn O O Zn Zn O O Zn Zn O O Zn Zn O O Zn Zn O O Zn Zn O O Zn Zn O O Zn Zn O O Zn Zn O O Zn Zn O O Zn Zn O O O Zr Zr O O O O O O Zr Zr O O Zr Zr O O O O O O Zr Zr O O Zr Zr O O O O O O Zr Zr O O Zr Zr O O O O O O Zr Zr O O Zr Zr O O O O O O Zr Zr O O Zr Zr O O O O O O Zr Zr O O Zr Zr O O O O O O Zr Zr O O Zr Zr O O O O O O Zr Zr O", "substrate_atoms": 112, "positions_from_the_learned_potential_A": [[5.06, 0.71, 6.93], [2.47, 4.9, 6.93], [3.24, 0.98, 6.69], [0.64, 4.63, 6.69], [5.2, 3.69, 8.25], [2.6, 1.91, 8.26], [3.23, 3.76, 8.31], [0.63, 1.84, 8.31], [5.19, 0.92, 9.94], [2.59, 4.68, 9.94], [3.22, 0.95, 9.9], [0.62, 4.65, 9.9], [0.0, 3.73, 11.53], [2.6, 1.87, 11.53], [3.23, 3.73, 11.53], [0.63, 1.87, 11.53], [0.0, 0.93, 13.14], [2.6, 4.66, 13.14], [3.23, 0.93, 13.14], [0.63, 4.66, 13.14], [0.0, 3.73, 14.76], [2.6, 1.87, 14.76], [3.23, 3.73, 14.76], [0.63, 1.87, 14.76], [0.0, 0.93, 16.37], [2.6, 4.66, 16.37], [3.23, 0.93, 16.37], [0.63, 4.66, 16.37], [0.0, 3.73, 17.99], [2.6, 1.87, 17.99], [3.23, 3.73, 17.99], [0.63, 1.87, 17.99], [0.0, 0.93, 19.61], [2.6, 4.66, 19.61], [3.23, 0.93, 19.61], [0.63, 4.66, 19.61], [0.0, 3.73, 21.22], [2.6, 1.87, 21.22], [3.23, 3.73, 21.22], [0.63, 1.87, 21.22], [0.01, 0.91, 22.83], [2.62, 4.68, 22.81], [3.24, 0.92, 22.8], [0.64, 4.66, 22.86], [0.08, 3.72, 24.5], [2.63, 1.92, 24.37], [3.31, 3.76, 24.4], [0.66, 1.84, 24.44], [0.02, 0.83, 26.02], [2.73, 4.72, 25.99], [3.28, 1.0, 25.95], [0.79, 4.54, 26.19], [0.35, 3.29, 27.7], [2.86, 2.08, 27.58], [3.64, 3.9, 27.51], [0.96, 1.45, 27.63], [5.06, 6.31, 6.93], [2.47, 10.49, 6.93], [3.24, 6.58, 6.69], [0.64, 10.23, 6.69], [5.2, 9.29, 8.25], [2.6, 7.51, 8.26], [3.23, 9.36, 8.31], [0.63, 7.44, 8.31], [5.19, 6.51, 9.94], [2.59, 10.28, 9.94], [3.22, 6.55, 9.9], [0.62, 10.25, 9.9], [0.0, 9.33, 11.53], [2.6, 7.46, 11.53], [3.23, 9.33, 11.53], [0.63, 7.46, 11.53], [0.0, 6.53, 13.14], [2.6, 10.26, 13.14], [3.23, 6.53, 13.14], [0.63, 10.26, 13.14], [0.0, 9.33, 14.76], [2.6, 7.46, 14.76], [3.23, 9.33, 14.76], [0.63, 7.46, 14.76], [0.0, 6.53, 16.37], [2.6, 10.26, 16.37], [3.23, 6.53, 16.37], [0.63, 10.26, 16.37], [0.0, 9.33, 17.99], [2.6, 7.46, 17.99], [3.23, 9.33, 17.99], [0.63, 7.46, 17.99], [0.0, 6.53, 19.61], [2.6, 10.26, 19.61], [3.23, 6.53, 19.61], [0.63, 10.26, 19.61], [0.0, 9.33, 21.22], [2.6, 7.46, 21.22], [3.23, 9.33, 21.22], [0.63, 7.46, 21.22], [0.02, 6.52, 22.85], [2.57, 10.27, 22.8], [3.24, 6.54, 22.81], [0.59, 10.23, 22.89], [5.15, 9.26, 24.51], [2.58, 7.49, 24.38], [3.17, 9.35, 24.41], [0.61, 7.4, 24.51], [0.03, 6.41, 26.16], [2.46, 10.41, 25.9], [3.26, 6.59, 25.98], [0.46, 10.13, 26.22], [4.68, 9.09, 27.75], [2.37, 7.61, 27.37], [2.82, 9.5, 27.54], [0.47, 7.42, 27.77], [0.36, 9.06, 47.02], [4.37, 10.39, 46.21], [1.15, 4.83, 46.37], [0.08, 3.35, 47.07], [5.12, 6.42, 46.24], [2.45, 6.55, 46.08], [0.37, 0.78, 46.07], [3.01, 0.86, 45.98], [2.93, 4.1, 45.66], [4.21, 2.45, 45.6], [1.17, 8.02, 45.49], [2.9, 9.32, 45.31], [0.3, 4.5, 44.58], [3.79, 5.91, 44.66], [1.55, 0.5, 44.39], [0.26, 9.88, 44.5], [0.15, 2.06, 43.92], [2.72, 2.17, 43.7], [5.14, 7.37, 43.81], [2.52, 7.45, 43.62], [3.22, 10.95, 43.29], [3.84, 9.03, 43.25], [1.37, 3.63, 42.96], [3.1, 4.83, 43.0], [0.65, 0.29, 42.27], [3.99, 1.39, 42.2], [1.29, 7.19, 41.93], [0.54, 5.33, 41.94], [0.01, 8.88, 41.62], [2.61, 8.97, 41.45], [0.02, 2.94, 41.44], [2.61, 3.03, 41.27], [3.18, 6.57, 40.98], [3.91, 4.69, 40.96], [1.31, 10.46, 40.67], [3.19, 0.37, 40.65], [0.59, 7.13, 39.89], [3.91, 8.24, 39.87], [1.31, 2.81, 39.58], [0.58, 0.93, 39.56], [0.01, 4.47, 39.27], [2.61, 4.56, 39.11], [0.02, 9.73, 39.09], [2.61, 9.82, 38.92], [3.18, 2.17, 38.64], [3.91, 0.28, 38.61], [1.31, 6.05, 38.32], [3.19, 7.16, 38.31], [0.59, 2.73, 37.54], [3.91, 3.84, 37.53], [1.31, 9.61, 37.24], [0.58, 7.72, 37.21], [0.01, 0.07, 36.93], [2.61, 0.16, 36.76], [0.02, 5.33, 36.75], [2.61, 5.41, 36.58], [3.18, 8.96, 36.29], [3.91, 7.08, 36.27], [1.31, 1.65, 35.98], [3.19, 2.75, 35.96], [0.59, 9.52, 35.2], [3.91, 10.63, 35.18], [1.31, 5.2, 34.89], [0.58, 3.32, 34.87], [0.01, 6.86, 34.58], [2.61, 6.95, 34.41], [0.02, 0.92, 34.4], [2.61, 0.98, 34.27], [3.2, 4.58, 33.98], [3.9, 2.68, 33.95], [1.32, 8.44, 33.62], [3.21, 9.52, 33.6], [0.57, 5.13, 32.85], [3.91, 6.23, 32.87], [1.34, 0.79, 32.57], [0.63, 10.11, 32.51], [5.2, 2.46, 32.25], [2.59, 2.58, 32.2], [0.0, 7.75, 32.02], [2.6, 7.72, 31.89], [3.29, 0.21, 31.7], [3.92, 9.45, 31.56], [1.26, 3.99, 31.27], [3.09, 5.17, 31.33], [0.75, 0.77, 30.5], [3.89, 1.87, 30.59], [1.29, 7.63, 30.19], [0.41, 5.75, 30.17], [0.06, 9.3, 29.68], [2.53, 9.42, 30.09], [5.16, 3.33, 29.73], [2.57, 3.32, 29.74], [2.85, 6.76, 29.08], [3.8, 5.01, 29.42], [1.6, 10.88, 29.07], [3.34, 0.75, 28.97]], "relaxed_positions_A": [[5.06, 0.71, 6.93], [2.47, 4.9, 6.93], [3.24, 0.98, 6.69], [0.64, 4.63, 6.69], [5.2, 3.69, 8.25], [2.6, 1.91, 8.26], [3.23, 3.76, 8.31], [0.63, 1.84, 8.31], [5.19, 0.92, 9.94], [2.59, 4.68, 9.94], [3.22, 0.95, 9.9], [0.62, 4.65, 9.9], [0.0, 3.73, 11.53], [2.6, 1.87, 11.53], [3.23, 3.73, 11.53], [0.63, 1.87, 11.53], [0.0, 0.93, 13.14], [2.6, 4.66, 13.14], [3.23, 0.93, 13.14], [0.63, 4.66, 13.14], [0.0, 3.73, 14.76], [2.6, 1.87, 14.76], [3.23, 3.73, 14.76], [0.63, 1.87, 14.76], [0.0, 0.93, 16.37], [2.6, 4.66, 16.37], [3.23, 0.93, 16.37], [0.63, 4.66, 16.37], [0.0, 3.73, 17.99], [2.6, 1.87, 17.99], [3.23, 3.73, 17.99], [0.63, 1.87, 17.99], [0.0, 0.93, 19.61], [2.6, 4.66, 19.61], [3.23, 0.93, 19.61], [0.63, 4.66, 19.61], [0.0, 3.73, 21.22], [2.6, 1.87, 21.22], [3.23, 3.73, 21.22], [0.63, 1.87, 21.22], [0.0, 0.91, 22.83], [2.62, 4.68, 22.82], [3.24, 0.92, 22.8], [0.65, 4.65, 22.86], [0.08, 3.72, 24.5], [2.63, 1.92, 24.38], [3.31, 3.76, 24.4], [0.66, 1.84, 24.44], [0.01, 0.83, 26.03], [2.72, 4.72, 26.0], [3.28, 1.01, 25.96], [0.79, 4.53, 26.19], [0.35, 3.28, 27.71], [2.86, 2.09, 27.6], [3.65, 3.91, 27.51], [0.96, 1.44, 27.64], [5.06, 6.31, 6.93], [2.47, 10.49, 6.93], [3.24, 6.58, 6.69], [0.64, 10.23, 6.69], [5.2, 9.29, 8.25], [2.6, 7.51, 8.26], [3.23, 9.36, 8.31], [0.63, 7.44, 8.31], [5.19, 6.51, 9.94], [2.59, 10.28, 9.94], [3.22, 6.55, 9.9], [0.62, 10.25, 9.9], [0.0, 9.33, 11.53], [2.6, 7.46, 11.53], [3.23, 9.33, 11.53], [0.63, 7.46, 11.53], [0.0, 6.53, 13.14], [2.6, 10.26, 13.14], [3.23, 6.53, 13.14], [0.63, 10.26, 13.14], [0.0, 9.33, 14.76], [2.6, 7.46, 14.76], [3.23, 9.33, 14.76], [0.63, 7.46, 14.76], [0.0, 6.53, 16.37], [2.6, 10.26, 16.37], [3.23, 6.53, 16.37], [0.63, 10.26, 16.37], [0.0, 9.33, 17.99], [2.6, 7.46, 17.99], [3.23, 9.33, 17.99], [0.63, 7.46, 17.99], [0.0, 6.53, 19.61], [2.6, 10.26, 19.61], [3.23, 6.53, 19.61], [0.63, 10.26, 19.61], [0.0, 9.33, 21.22], [2.6, 7.46, 21.22], [3.23, 9.33, 21.22], [0.63, 7.46, 21.22], [0.01, 6.52, 22.85], [2.57, 10.28, 22.8], [3.24, 6.54, 22.81], [0.59, 10.22, 22.89], [5.15, 9.26, 24.52], [2.57, 7.49, 24.38], [3.17, 9.35, 24.41], [0.61, 7.39, 24.51], [0.03, 6.4, 26.17], [2.46, 10.41, 25.9], [3.26, 6.59, 25.98], [0.45, 10.13, 26.21], [4.67, 9.09, 27.75], [2.36, 7.61, 27.37], [2.81, 9.5, 27.54], [0.46, 7.42, 27.77], [0.37, 9.06, 47.02], [4.38, 10.39, 46.21], [1.16, 4.83, 46.38], [0.08, 3.35, 47.08], [5.13, 6.42, 46.24], [2.46, 6.55, 46.08], [0.38, 0.78, 46.07], [3.01, 0.86, 45.98], [2.93, 4.1, 45.66], [4.22, 2.45, 45.6], [1.18, 8.02, 45.5], [2.9, 9.32, 45.31], [0.3, 4.5, 44.58], [3.79, 5.91, 44.66], [1.56, 0.5, 44.39], [0.27, 9.87, 44.5], [0.16, 2.06, 43.92], [2.73, 2.17, 43.71], [5.15, 7.37, 43.81], [2.53, 7.45, 43.62], [3.22, 10.95, 43.29], [3.84, 9.03, 43.26], [1.37, 3.63, 42.96], [3.11, 4.83, 43.0], [0.65, 0.29, 42.27], [4.0, 1.39, 42.2], [1.3, 7.19, 41.93], [0.55, 5.33, 41.94], [0.01, 8.88, 41.62], [2.62, 8.97, 41.45], [0.02, 2.94, 41.44], [2.62, 3.03, 41.27], [3.19, 6.57, 40.98], [3.92, 4.69, 40.96], [1.31, 10.46, 40.67], [3.2, 0.37, 40.66], [0.6, 7.13, 39.89], [3.91, 8.24, 39.87], [1.32, 2.81, 39.58], [0.58, 0.93, 39.56], [0.01, 4.47, 39.27], [2.62, 4.56, 39.11], [0.02, 9.73, 39.09], [2.62, 9.82, 38.93], [3.19, 2.17, 38.64], [3.92, 0.28, 38.62], [1.31, 6.05, 38.33], [3.2, 7.16, 38.31], [0.6, 2.73, 37.54], [3.91, 3.84, 37.53], [1.32, 9.61, 37.24], [0.58, 7.72, 37.22], [0.01, 0.07, 36.93], [2.62, 0.16, 36.76], [0.02, 5.32, 36.75], [2.62, 5.41, 36.58], [3.19, 8.96, 36.29], [3.92, 7.08, 36.27], [1.31, 1.65, 35.98], [3.2, 2.75, 35.96], [0.6, 9.52, 35.2], [3.91, 10.63, 35.18], [1.32, 5.2, 34.89], [0.58, 3.32, 34.87], [0.01, 6.86, 34.58], [2.62, 6.95, 34.42], [0.02, 0.92, 34.4], [2.62, 0.98, 34.27], [3.21, 4.58, 33.98], [3.91, 2.68, 33.95], [1.32, 8.44, 33.62], [3.21, 9.52, 33.6], [0.59, 5.13, 32.85], [3.92, 6.23, 32.87], [1.34, 0.8, 32.58], [0.63, 10.11, 32.51], [5.2, 2.47, 32.25], [2.59, 2.59, 32.2], [0.01, 7.75, 32.02], [2.6, 7.72, 31.89], [3.3, 0.22, 31.71], [3.92, 9.46, 31.57], [1.27, 4.0, 31.26], [3.1, 5.16, 31.32], [0.75, 0.77, 30.51], [3.89, 1.88, 30.6], [1.29, 7.64, 30.19], [0.42, 5.75, 30.16], [0.07, 9.31, 29.67], [2.53, 9.43, 30.1], [5.16, 3.34, 29.73], [2.57, 3.32, 29.72], [2.84, 6.77, 29.08], [3.81, 5.03, 29.41], [1.6, 10.89, 29.07], [3.35, 0.76, 28.98]], "largest_force_eV_per_A": 0.078}, "run_times": ["structure search with the learned potential PET-MAD and D3 (208 atoms): 515 s on 16 vCPUs (AMD EPYC).", "r²SCAN+rVV10 potentials and edges of a bulk crystal in our DFT code, 2 runs (4 to 12 atoms): 4 to 8 s each on 16 vCPUs (AMD EPYC, Intel Xeon).", "HSE06 band edges of a bulk crystal in our DFT code, 2 runs (4 to 12 atoms): 8 to 13 s each on 16 vCPUs (AMD EPYC, Intel Xeon).", "r²SCAN+rVV10 relaxation of a slab in our DFT code, 3 runs (96 to 208 atoms): 73 to 420 s each on 16 vCPUs (AMD EPYC).", "r²SCAN+rVV10 single point of a slab in our DFT code, 3 runs (96 to 208 atoms): 36 to 190 s each on 16 vCPUs (AMD EPYC, Intel Xeon)."]}